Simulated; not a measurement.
{"formula": "V3NiP4", "space_group": "Pm", "property": "plasma frequency and Fermi velocity", "method": {"name": "r²SCAN", "program": "The DFT code and BoltzTraP2 26.3.1", "known_error": "In our tests on 28 metals, its plasma frequencies missed the measured ones by 13% in the median and were mostly too high, most of all in the magnets Fe and FeSn, at 1.7 and 2.6 times the measured."}, "notes": ["BoltzTraP2 interpolated the bands from 1397 irreducible k-points. The sums over the Fermi surface are at 300 K, without spin–orbit coupling. The plasma frequency is Drude's, unscreened. All electrons are taken to have one mean free path λ, which isn't calculated. Correlations that make electrons heavier are left out.", "These are the figures of the magnetic order that is given, and can change much with that order.", "The remaining notes are on the crystal's structure and ground state.", "r²SCAN can give a metal moments that are too large, or that the real one lacks, and can choose the wrong order."], "structure": {"cell": {"a": 5.363, "b": 3.239, "c": 6.098, "beta": 90.35}, "sites": [["V", "1a", 0, 0, 0], ["V", "1a", 0.4953, 0, 0.0854], ["V", "1b", 0.5055, 0.5, 0.4831], ["Ni", "1b", 0.0008, 0.5, 0.5884], ["P", "1a", 0.2913, 0, 0.7057], ["P", "1a", 0.8116, 0, 0.3611], ["P", "1b", 0.1948, 0.5, 0.2212], ["P", "1b", 0.6947, 0.5, 0.8546]], "relaxed_in": "r²SCAN", "starting_structure": "a guess, made by putting other elements into another crystal's structure, and relaxing or resizing it with learned potentials"}, "values": {"plasma_frequency_eV": 1.81, "rms_fermi_velocity_1e5_m_per_s": 2.24, "resistivity_times_mean_free_path_1e-16_ohm_m2": 35.6, "lowest_plasma_frequency_eV": 1.68, "highest_plasma_frequency_eV": 1.98, "resistivity_times_mean_free_path_along_best_axis_1e-16_ohm_m2": 31.4, "resistivity_times_mean_free_path_along_worst_axis_1e-16_ohm_m2": 42.4, "spin_polarisation_of_current_percent": -28}, "ground_state": {"method": "r²SCAN", "program": "dft", "energy_above_hull_meV_per_atom": 64, "magnetic_order": "ferrimagnetic"}, "notes_on_the_results": {"notes": ["The plasma frequency is 1.98 eV at 16° from the normal to the bc plane, 1.77 along b and 1.68 at 16° from c, with a root mean square of 1.81.", "The resistivity times λ is 31.4 × 10⁻¹⁶ Ω m² at 18° from the normal to the bc plane, 34.6 along b and 42.4 at 18° from c, with a harmonic mean of 35.6.", "The mean plasma frequency is 1.09 eV for the majority spin and 1.45 eV for the minority spin, which add in squares. In these sums the two spins have 0.11 and 0.22 states per eV and atom, with root-mean-square velocities of 2.34 and 2.20 × 10⁵ m/s. With one relaxation time, the current's spin polarisation is 28%, in favour of the minority spin."]}, "run_times": {"this_property": ["r²SCAN single point with band energies, 6 runs (8 atoms, 792 k-points, spin-polarised): from 26 s (bands at 200 k-points) to 38 s (bands at 698 k-points) on 16 vCPUs (AMD EPYC), summing to 3.2 min.", "BoltzTraP2, band interpolation and Boltzmann transport, 3 runs (8 atoms): from 3 s (8 bands, 200 irreducible k-points) to 10 s (9 bands, 1,397 irreducible k-points) on 4 vCPUs (AMD EPYC), summing to 17 s.", "Together these used 53 vCPU-minutes."]}}